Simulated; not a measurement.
{"formula": "Ti3TaO8", "space_group": "P2", "property": "magnetic ground state among collinear orders", "method": {"name": "r²SCAN", "program": "dft", "known_error": "On insulators without a U in our tests, it told rightly whether a magnet has a net moment or is an antiferromagnet in 124 of 135, missed measured ordered moments by 0.4 μB on average, and gave an order to 9 of 22 that really have none. Its competing phases and elements may have used any of our builds. Put on one zero, their energies agreed within 0.13 meV per atom in nine of ten, but about one magnetic run in fifty ended in another state."}, "notes": ["The moments are spins alone, and a site's is that within a sphere whose radius is about 0.4 of its atom's shortest bond.", "A label such as Ti1 counts that element's sites, in the structure's order.", "The values with spin–orbit coupling rest on a further run, with no atom moved and the spins started along c. All the others leave it out."], "caution": "Some of these results are doubtful; see the notes after them.", "structure": {"cell": {"a": 4.617, "b": 5.564, "c": 4.988, "beta": 90.76}, "sites": [["Ti", "1a", 0, 0, 0], ["Ti", "1b", 0, 0.6887, 0.5], ["Ti", "1c", 0.5, 0.526, 0], ["Ta", "1d", 0.5, 0.1855, 0.5], ["O", "2e", 0.2294, 0.9699, 0.6635], ["O", "2e", 0.2327, 0.7263, 0.1651], ["O", "2e", 0.2714, 0.2283, 0.167], ["O", "2e", 0.2755, 0.4697, 0.6683]], "relaxed_in": "r²SCAN", "starting_structure": "a guess, made by putting other elements into another crystal's structure, and relaxing or resizing it with learned potentials"}, "values": {"magnetic_order": "antiferromagnetic", "kind_of_order_is_decided_in_this_method": false, "net_moment_μB_per_formula_unit": 0.0, "site_moments_μB": {"Ti1": [0.29, -0.29], "Ti2": [0.29, -0.29], "Ti3": [0.04, -0.04]}, "with_spin_orbit": {"sizes_of_spin_moments_μB": {"Ti": {"from": 0.04, "to": 0.29}}}, "without_it_on_the_same_k_points": {"sizes_of_spin_moments_μB": {"Ti": {"from": 0.04, "to": 0.29}}}, "list_of_orders_from_another_structure_or_filling": [{"order": "parallel spins", "energy_meV_per_magnetic_atom": 0}, {"order": "spins opposed in none of the Ti1–Ti2 pairs at 3.06 Å and all at 4.54 Å", "energy_meV_per_magnetic_atom": 11.5}, {"order": "the ground state's order (spins opposed in half of the Ti1–Ti2 pairs at 3.06 Å and half at 4.54 Å)", "energy_meV_per_magnetic_atom": 13.0}, {"order": "no moments", "energy_meV_per_magnetic_atom": 44}]}, "ground_state": {"method": "r²SCAN", "program": "dft", "energy_above_hull_meV_per_atom": 7}, "notes_on_the_results": {"notes": ["By their coarse meshes of k-points, the list's energies can be several meV off.", "The runs in the list of orders had another structure, spin state or filling of the orbitals than the ground state, so their energies don't measure the coupling of its spins.", "In r²SCAN+U the crystal comes out ferromagnetic instead.", "The magnetic order is undecided, since the lowest states are too close to rank with confidence. One of them has a net moment of 1.0 μB per formula unit, and the values are for another. Spins are opposed in half of the Ti1–Ti2 pairs at 3.04 Å. The spins form alternating (1 1 −1) layers, 2.9 Å apart.", "No state is clearly lower than this one, of those found from nine collinear starts. The list's distances and energies, per magnetic atom, are from rougher runs with fewer k-points, on the structure to which parallel spins first relaxed. With the two compared states relaxed and with the full k-points, this state lies 0.9 meV per magnetic atom above parallel spins. That is within these runs' error. The atoms that count as magnetic here are 2/3 of the Ti.", "Parallel spins gain 25 meV per magnetic atom when they are relaxed from this order's own structure. The comparison of the orders is with that state, on a finer k-mesh than the other final runs', on whose own mesh it lies 0.9 meV per magnetic atom below this one.", "In its magnetic order, a distortion strains the crystal by up to 0.3% and shifts atoms by up to 0.07 Å, which is averaged out in the structure that is given. Before that averaging, Ti2 has 6 O at 1.90 to 2.07 Å; Ti1 has 6 O at 1.92 to 2.04 Å.", "In r²SCAN, a gap as narrow as this crystal's is often half the real one, or less."]}}